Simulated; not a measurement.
{"formula": "RaCdOTe", "space_group": "P6_3mc", "property": "band gap", "method": {"name": "HSE06, without phonons or spin–orbit coupling, but for the values that name the coupling", "program": "dft", "known_error": "In our tests on 150 semiconductors to which it gave 1 to 4 eV, HSE06 missed the measured gap by 0.3 eV on average, and was up to about 1 eV too narrow in ionic ones."}, "notes": ["The change that spin–orbit coupling makes to the gap is from HSE06 made self-consistent with it.", "In our tests on 16 gaps under 4 eV, HSE06 with the coupling was 0.2 eV narrower than measured on average, and it can be 1 eV narrower in an ionic crystal.", "The remaining notes are on the crystal's structure and ground state.", "Nearly all the compounds of Ra from which the hull is built are copies of like elements' compounds, so a missing competing phase is likelier than usual."], "values": {"band_gap_eV": 2.39, "gap_type": "direct", "valence_top_at": "Γ", "conduction_bottom_at": "Γ", "least_direct_gap_eV": 2.39, "band_gap_with_spin_orbit_eV": 2.11, "least_direct_gap_with_spin_orbit_eV": 2.11}, "structure": {"cell": {"a": 4.513, "c": 13.275}, "sites": [["Ra", "2b", "1/3", "2/3", 0], ["Cd", "2a", 0, 0, 0.2083], ["O", "2a", 0, 0, 0.0487], ["Te", "2b", "1/3", "2/3", 0.2929]], "relaxed_in": "r²SCAN+rVV10", "starting_structure": "a guess, made by putting other elements into another crystal's structure, with its cell estimated from like compounds, by learned potentials and a fit to DFT's volumes"}, "ground_state": {"method": "r²SCAN+rVV10", "program": "dft", "energy_above_hull_meV_per_atom": 0, "band_gap_eV": 1.93, "band_gap_with_spin_orbit_eV": 1.69, "magnetic_order": "none"}, "run_times": {"this_property": ["HSE06 single point with band energies (8 atoms, 50 k-points, bands at 3 k-points): 46 s on 16 vCPUs (Intel Xeon).", "HSE06 single point (8 atoms, 32 k-points): 7 s on 16 vCPUs (AMD EPYC).", "HSE06+SOC single point (8 atoms, 32 k-points): 3.3 min on 32 vCPUs (Intel Xeon).", "Together these used 2.0 vCPU-hours."]}}